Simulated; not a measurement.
{"material": "Pm-3m CuAu₃(100) on I4/mmm Cs₂HgO₂(001)", "family": "metals on semiconductors and insulators", "design": {"substrate": "Cs2HgO2", "film": "CuAu3", "fit": 1}, "method": "One abrupt interface between two stoichiometric slabs in vacuum, at 0 K, with the film strained to the substrate. Indices are on the axes of each space group's standard setting. Each crystal was relaxed beforehand in r²SCAN+rVV10 in VASP. The learned potential PET-MAD ranked its faces and endings, and with D3 chose the arrangement, and but for magnetic metals and some other magnets set the film's thinning and inner displacements and each slab's far face, which DFT holds as they are. r²SCAN+rVV10 in our DFT code (PAW, 480 eV, dipole correction) relaxed up to 6 Å on each side of the interface, and the same atoms of each slab alone, for up to three pairs of endings. The values are those of the pair with the highest work of separation less the cost of its two cuts, which is the potential's less what the bare slabs gain in DFT. Band edges are those of the unstrained bulk crystals in HSE06, plus any spin–orbit shift from r²SCAN in VASP, lined up by the atoms' potentials in each slab's middle, and followed to the interface along any field there.", "check_against_measurements": {"summary": "The barriers were compared with published measurements on 249 pairs, whatever face was measured and with a pair's two barriers related by its measured gap, and were 0.45 eV off for electrons and 0.53 for holes (root mean square), with the largest misses on wide gaps. Their differences between two substrates under one metal beat predicting none, though for electrons only narrowly without the gaps of over 5 eV, but those between two metals on one substrate didn't: they were 0.44 eV off against 0.38, though 70% of those measured at 0.2 eV or more had the right sign. The works were compared with those of 62 pairs, mostly from liquid drops on ceramics or glass and then raised by 28% (the median by which the solid metals' calculated surface energies exceed their liquids' measured surface tensions), and were 0.76 J/m² too high on average, most of all on nitrides, SiC and diamond, and their differences were worse than predicting none (1.04 against 0.54 J/m²). The dipole is unchecked. Where two metals' barriers were calculated to differ by 0.65 eV or more, the measured difference was typically a third of that, so a ranking of metals is the calculation's, and may not hold in real contacts. The 25 electron barriers that were calculated at 0.6 eV or less, with 1.5 eV or more for holes, were 0.5 eV too low on average. About a fifth of the library was added after this comparison: most of its magnets, ordered alloys and semimetals, every crystal of over 24 atoms, and those with Pr, Nd or a noble gas. Eleven electron barriers with those metals, seven of them Cr's, were then 0.77 eV off, or 0.43 without Cr on BN, which was 2.2 eV too low. Three more were stopped unfinished.", "properties": {"electron barrier": {"bar": "missed, with an error in a change of substrate of 0.63 eV, against a bar of 0.40 and 1.31 for predicting no change", "least_change_taken_as_resolved": "0.65 eV"}, "hole barrier": {"bar": "missed, with an error in a change of substrate of 0.80 eV, against a bar of 0.40 and 1.71 for predicting no change", "least_change_taken_as_resolved": "0.8 eV"}}, "failed": {"a barrier's change between two metals on one substrate": "an error of 0.44 eV, against a bar of 0.40 and 0.38 for predicting no change", "work of separation": "an error in a change of 1.04 J/m², against a bar of 0.45 and 0.54 for predicting no change"}}, "known_limit": "Against measurements of liquid metals on crystals with a gap, this method's works of separation did worse than predicting no change. They are those of ideal, clean faces, and can be many times the measured ones, above all on diamond, SiC and nitrides. Our DFT code often warns that a k-mesh, which is shifted off Γ, lacks the crystal's symmetry. For 107 bulk crystals with that warning, the HSE06 gaps were within 0.1 eV of VASP's. Its effect on the slabs is untested.", "warnings": ["Nothing tests how far the two crystals would react in time, or whether this interface could be grown. Other faces, endings or oxygen contents can give very different values."], "substrate": {"formula": "Cs2HgO2", "space_group": "I4/mmm", "lattice_lengths_A": [4.358, 4.358, 14.579], "face": "(001)", "cells_in_the_ending": 1, "outer_planes_before_relaxing": "Cs, O at 0.4 Å, Hg at 2.4 Å", "on_the_relaxed_bare_face": "each element's outermost atom lies at a depth of 0.0 Å for Cs, 0.5 Å for O and 2.4 Å for Hg", "hse06_gap_eV": 3.41, "r2scan_rvv10_gap_without_spin_orbit_coupling_eV": 2.44, "spin_orbit_coupling_included": true, "bare_ionisation_energy_eV": 3.5, "bare_electron_affinity_eV": 0.1}, "film": {"formula": "CuAu3", "space_group": "Pm-3m", "lattice_lengths_A": [3.999, 3.999, 3.999], "face": "(100)", "cells_in_the_ending": 1, "outer_planes_before_relaxing": "Au₂, CuAu at 2.0 Å", "on_the_relaxed_bare_face": "each element's outermost atom lies at a depth of 0.0 Å for Au and 2.0 Å for Cu", "note": "The lattice lengths are the unstrained crystal's, and the bare levels the strained film's.", "bare_work_function_eV": 5.08}, "fit": "5 cells of CuAu₃(100) on 4 of Cs₂HgO₂(001), with [02-1] along [010], in 76.0 Å² and 120 atoms; the film is strained by −2.5% and −2.5% in the plane and +3.9% along its normal", "values": {"electron_barrier_eV": 2.64, "hole_barrier_eV": 0.77, "work_of_separation_J_per_m2": 0.41, "shortest_distance_across_A": 3.52, "interface_dipole_eV": 2.35}, "standard_errors": {"work_of_separation_J_per_m2": 0.01, "interface_dipole_eV": 0.04, "shortest_distance_across_A": 0.03}, "definitions": {"electron_barrier_eV": "The substrate's conduction edge less the Fermi level.", "hole_barrier_eV": "The Fermi level less the substrate's valence edge.", "work_of_separation_J_per_m2": "The energy to part the interface into two relaxed slabs, with the film still strained.", "shortest_distance_across_A": "The shortest distance between an atom of the substrate and one of the film.", "interface_dipole_eV": "How far joining raises the film's levels against the substrate's, from where a common vacuum level puts them.", "standard_errors": "Rough allowances for tied endings, a field in a slab, charge in r²SCAN's bands or a semimetal's gap on the k-mesh. They aren't statistical, and leave out the method's own error."}, "search": ["the learned potential PET-MAD, with D3's dispersion, relaxed 32 placings of 2 pairs of endings, and has a work of separation of 0.40 J/m² for this one", "Cs₂HgO₂ ends, before relaxing and in one cell of its face, in Cs, O at 0.4 Å, Hg at 2.4 Å", "CuAu₃ ends, before relaxing and in one cell of its face, in Au₂, CuAu at 2.0 Å"], "other_endings": ["in the same DFT with CuAu₃ ending in CuAu, Au₂ at 2.0 Å, which ranks 0.03 J/m² behind: electron barrier 2.64 eV, hole barrier 0.77 eV, dipole +2.26 eV and work of separation 0.38 J/m², with a bare work function of 4.99 eV for CuAu₃ and Au–Cs nearest across (its joined cell's furthest atom, of Cs, moved 0.22 Å)", "another pair of endings ties with the first, in this ranking or in the potential's alone, so its values could have come first"], "bonding": "shortest distance across 3.52 Å (Au–Cs, the film's atom first); contacts within 1.17 times their covalent radii and 0.7 Å of both atoms' shortest: Au–Cs 13.2 per nm² at 3.52–3.95 Å", "structure": {"cell_A": [[8.715, 0.0, 0.0], [0.0, 8.715, 0.0], [0.0, 0.0, 48.0]], "symbols": "Cs O Hg O Cs Cs O Hg O Cs Cs O Hg O Cs Cs O Hg O Cs Cs O Hg O Cs Cs O Hg O Cs Cs O Hg O Cs Cs O Hg O Cs Cs O Hg O Cs Cs O Hg O Cs Cs O Hg O Cs Cs O Hg O Cs Cu Au Au Au Cu Au Au Au Cu Au Au Au Cu Au Au Au Cu Au Au Au Cu Au Au Au Cu Au Au Au Cu Au Au Au Cu Au Au Au Cu Au Au Au Cu Au Au Au Cu Au Au Au Cu Au Au Au Cu Au Au Au Cu Au Au Au", "substrate_atoms": 60, "positions_from_the_learned_potential_A": [[2.18, 2.18, 7.21], [4.37, 4.37, 7.77], [0.0, 0.0, 9.74], [0.0, 0.0, 11.7], [2.18, 2.18, 12.12], [0.0, 0.0, 14.61], [2.18, 2.18, 15.03], [2.18, 2.18, 17.01], [2.18, 2.18, 18.99], [4.36, 4.36, 19.41], [2.18, 2.18, 21.9], [4.36, 4.36, 22.27], [8.71, 0.01, 24.24], [8.7, 0.03, 26.18], [2.17, 2.2, 26.9], [2.18, 6.54, 7.21], [4.37, 0.01, 7.77], [0.0, 4.36, 9.74], [0.0, 4.36, 11.7], [2.18, 6.54, 12.12], [0.0, 4.36, 14.61], [2.18, 6.54, 15.03], [2.18, 6.54, 17.01], [2.18, 6.54, 18.99], [4.36, 8.72, 19.41], [2.18, 6.54, 21.9], [4.36, 0.0, 22.27], [8.71, 4.37, 24.24], [8.71, 4.39, 26.18], [2.17, 6.55, 26.87], [6.54, 2.18, 7.21], [0.01, 4.37, 7.77], [4.36, 0.0, 9.74], [4.36, 0.0, 11.7], [6.54, 2.18, 12.12], [4.36, 0.0, 14.61], [6.54, 2.18, 15.03], [6.54, 2.18, 17.01], [6.54, 2.18, 18.99], [8.72, 4.36, 19.41], [6.54, 2.18, 21.9], [0.0, 4.36, 22.27], [4.35, 0.02, 24.24], [4.35, 0.04, 26.18], [6.53, 2.2, 26.87], [6.54, 6.54, 7.21], [0.01, 0.01, 7.77], [4.36, 4.36, 9.74], [4.36, 4.36, 11.7], [6.54, 6.54, 12.12], [4.36, 4.36, 14.61], [6.54, 6.54, 15.03], [6.54, 6.54, 17.01], [6.54, 6.54, 18.99], [8.72, 8.72, 19.41], [6.54, 6.54, 21.9], [0.01, 0.0, 22.27], [4.35, 4.37, 24.24], [4.35, 4.39, 26.18], [6.52, 6.56, 26.9], [6.53, 6.6, 40.57], [5.66, 3.98, 40.79], [7.4, 4.85, 38.64], [4.78, 5.72, 38.64], [6.52, 6.6, 36.57], [5.65, 3.98, 36.55], [7.39, 4.85, 34.49], [4.78, 5.72, 34.49], [6.53, 6.59, 32.36], [5.65, 4.0, 32.42], [7.4, 4.84, 30.32], [4.78, 5.72, 30.32], [8.27, 3.11, 40.57], [7.4, 0.49, 40.79], [0.43, 1.37, 38.64], [6.53, 2.24, 38.64], [8.27, 3.11, 36.57], [7.4, 0.5, 36.55], [0.42, 1.37, 34.48], [6.53, 2.24, 34.48], [8.27, 3.11, 32.39], [7.41, 0.47, 32.42], [0.43, 1.35, 30.33], [6.53, 2.23, 30.41], [3.05, 4.85, 40.57], [2.17, 2.24, 40.79], [3.91, 3.11, 38.64], [1.3, 3.98, 38.64], [3.04, 4.86, 36.57], [2.17, 2.24, 36.55], [3.91, 3.11, 34.48], [1.3, 3.98, 34.48], [3.04, 4.85, 32.39], [2.17, 2.23, 32.41], [3.92, 3.11, 30.33], [1.3, 3.97, 30.33], [4.79, 1.37, 40.57], [3.92, 7.46, 40.79], [5.66, 8.34, 38.64], [3.04, 0.49, 38.64], [4.78, 1.37, 36.57], [3.91, 7.47, 36.55], [5.66, 8.34, 34.49], [3.04, 0.49, 34.48], [4.78, 1.37, 32.39], [3.94, 7.47, 32.42], [5.66, 8.33, 30.32], [3.05, 0.49, 30.33], [1.3, 8.34, 40.57], [0.43, 5.72, 40.79], [2.17, 6.59, 38.64], [8.27, 7.47, 38.64], [1.29, 8.34, 36.57], [0.42, 5.73, 36.55], [2.17, 6.6, 34.48], [8.27, 7.46, 34.49], [1.3, 8.34, 32.39], [0.4, 5.71, 32.42], [2.17, 6.59, 30.41], [8.28, 7.46, 30.32]], "relaxed_positions_A": [[2.18, 2.18, 7.21], [4.37, 4.37, 7.77], [0.0, 0.0, 9.74], [0.0, 0.0, 11.7], [2.18, 2.18, 12.12], [0.0, 0.0, 14.61], [2.18, 2.18, 15.03], [2.18, 2.18, 17.01], [2.18, 2.18, 18.99], [4.36, 4.36, 19.41], [2.18, 2.18, 21.9], [4.36, 4.36, 22.29], [8.71, 0.01, 24.26], [8.71, 0.03, 26.21], [2.17, 2.2, 26.91], [2.18, 6.54, 7.21], [4.37, 0.01, 7.77], [0.0, 4.36, 9.74], [0.0, 4.36, 11.7], [2.18, 6.54, 12.12], [0.0, 4.36, 14.61], [2.18, 6.54, 15.03], [2.18, 6.54, 17.01], [2.18, 6.54, 18.99], [4.36, 8.72, 19.41], [2.18, 6.54, 21.9], [4.36, -0.0, 22.29], [8.71, 4.37, 24.26], [8.71, 4.39, 26.21], [2.17, 6.55, 26.87], [6.54, 2.18, 7.21], [0.01, 4.37, 7.77], [4.36, 0.0, 9.74], [4.36, 0.0, 11.7], [6.54, 2.18, 12.12], [4.36, 0.0, 14.61], [6.54, 2.18, 15.03], [6.54, 2.18, 17.01], [6.54, 2.18, 18.99], [8.72, 4.36, 19.41], [6.54, 2.18, 21.9], [0.0, 4.36, 22.29], [4.36, 0.01, 24.26], [4.35, 0.03, 26.21], [6.53, 2.2, 26.87], [6.54, 6.54, 7.21], [0.01, 0.01, 7.77], [4.36, 4.36, 9.74], [4.36, 4.36, 11.7], [6.54, 6.54, 12.12], [4.36, 4.36, 14.61], [6.54, 6.54, 15.03], [6.54, 6.54, 17.01], [6.54, 6.54, 18.99], [8.72, 8.72, 19.41], [6.54, 6.54, 21.9], [0.0, -0.0, 22.29], [4.35, 4.37, 24.26], [4.35, 4.38, 26.21], [6.53, 6.56, 26.91], [6.53, 6.59, 40.57], [5.66, 3.97, 40.79], [7.4, 4.85, 38.65], [4.79, 5.72, 38.65], [6.53, 6.6, 36.57], [5.66, 3.98, 36.56], [7.4, 4.85, 34.48], [4.78, 5.72, 34.48], [6.53, 6.59, 32.33], [5.65, 4.0, 32.4], [7.4, 4.84, 30.32], [4.78, 5.72, 30.32], [8.28, 3.1, 40.57], [7.4, 0.49, 40.79], [0.43, 1.36, 38.65], [6.53, 2.23, 38.65], [8.27, 3.11, 36.57], [7.4, 0.49, 36.56], [0.43, 1.36, 34.47], [6.53, 2.24, 34.46], [8.27, 3.1, 32.35], [7.4, 0.47, 32.4], [0.43, 1.36, 30.33], [6.53, 2.23, 30.39], [3.05, 4.85, 40.57], [2.18, 2.23, 40.79], [3.91, 3.1, 38.65], [1.3, 3.98, 38.65], [3.04, 4.85, 36.57], [2.17, 2.24, 36.56], [3.91, 3.11, 34.47], [1.3, 3.98, 34.47], [3.04, 4.84, 32.35], [2.17, 2.24, 32.39], [3.91, 3.11, 30.33], [1.3, 3.98, 30.33], [4.79, 1.36, 40.57], [3.92, 7.46, 40.79], [5.66, 8.33, 38.65], [3.04, 0.49, 38.65], [4.78, 1.37, 36.57], [3.91, 7.46, 36.56], [5.66, 8.34, 34.48], [3.04, 0.49, 34.47], [4.78, 1.37, 32.34], [3.93, 7.47, 32.4], [5.66, 8.34, 30.32], [3.05, 0.49, 30.33], [1.3, 8.33, 40.57], [0.43, 5.72, 40.79], [2.17, 6.59, 38.65], [8.27, 7.46, 38.65], [1.3, 8.34, 36.57], [0.43, 5.72, 36.56], [2.17, 6.59, 34.46], [8.27, 7.46, 34.48], [1.3, 8.34, 32.35], [0.41, 5.72, 32.4], [2.17, 6.59, 30.39], [8.27, 7.46, 30.32]], "largest_force_eV_per_A": 0.028}, "run_times": ["structure search with the learned potential PET-MAD and D3 (120 atoms): 166 s on 16 vCPUs (Intel Xeon).", "r²SCAN+rVV10 potentials and edges of a bulk crystal in our DFT code (5 atoms): 7 s on 16 vCPUs (AMD EPYC).", "HSE06 band edges of a bulk crystal in our DFT code (5 atoms): 11 s on 16 vCPUs (AMD EPYC).", "r²SCAN+rVV10 relaxation of a slab in our DFT code, 5 runs (60 to 120 atoms): 55 to 420 s each on 16 vCPUs (Intel Xeon).", "r²SCAN+rVV10 single point of a slab in our DFT code, 5 runs (60 to 120 atoms): 32 to 712 s each on 16 vCPUs (AMD EPYC, Intel Xeon)."]}